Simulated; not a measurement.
{"material": "Cmcm CaSO₄(010) on Pm-3m CsPbF₃(100)", "family": "junctions of semiconductors and insulators", "design": {"substrate": "CsPbF3", "film": "CaSO4", "fit": 1}, "method": "One abrupt interface between two stoichiometric slabs in vacuum, at 0 K, with the film strained to the substrate. Indices are on the axes of each space group's standard setting. Each crystal was relaxed beforehand in r²SCAN+rVV10 in VASP. The learned potential PET-MAD ranked its faces and endings, and with D3 chose the arrangement, and but for magnetic metals and some other magnets set the film's thinning and inner displacements and each slab's far face, which DFT holds as they are. r²SCAN+rVV10 in our DFT code (PAW, 480 eV, dipole correction) relaxed up to 6 Å on each side of the interface, and the same atoms of each slab alone, for up to three pairs of endings. The values are those of the pair with the highest work of separation less the cost of its two cuts, which is the potential's less what the bare slabs gain in DFT. Band edges are those of the unstrained bulk crystals in HSE06, plus any spin–orbit shift, lined up by the atoms' potentials in each slab's middle, and followed to the interface along any field there. The spin–orbit shifts of CsPbF₃ are HSE06's own, on that build. They're how far the whole zone's edges move, against the mean potential, when the coupling is turned on.", "check_against_measurements": {"summary": "The valence offsets were compared with published measurements on 103 pairs, whatever face was measured, and the conduction offsets on 40, many of them derived from measured gaps. They were 0.91 and 0.93 eV off (root mean square). Half of the valence offsets were within 0.38 eV, but 19 missed by over 1 eV, and the worst by 3.9 eV. Sorted afterwards, those with a face that is said to be made neutral by a partly filled plane, or with a warning of a field, did no better than predicting no change, and those with a gap of over 6 eV were about 1.2 eV off. The work and the dipole are unchecked. About a fifth of the library was added after this comparison: most of its magnets, ordered alloys and semimetals, every crystal of over 24 atoms, and those with Pr, Nd or a noble gas.", "properties": {"valence offset": {"bar": "missed, with a mean error in a change of 0.92 eV, against a bar of 0.35 and 1.76 for predicting no change", "least_change_taken_as_resolved": "0.95 eV"}, "conduction offset": {"bar": "missed, with a mean error in a change of 0.70 eV, against a bar of 0.35 and 1.42 for predicting no change", "least_change_taken_as_resolved": "0.95 eV"}}}, "warnings": ["Nothing tests how far the two crystals would react in time, or whether this interface could be grown. Other faces, endings or oxygen contents can give very different values."], "caution": "Some of these results are doubtful; see the notes after them.", "substrate": {"formula": "CsPbF3", "space_group": "Pm-3m", "lattice_lengths_A": [4.801, 4.801, 4.801], "face": "(100)", "cells_in_the_ending": 1, "outer_planes_before_relaxing": "CsF, PbF₂ at 2.4 Å", "on_the_relaxed_bare_face": "each element's outermost atom lies at a depth of 0.0 Å for F, 0.1 Å for Cs and 2.3 Å for Pb", "hse06_gap_eV": 2.59, "r2scan_rvv10_gap_without_spin_orbit_coupling_eV": 3.04, "spin_orbit_coupling_included": true, "bare_ionisation_energy_eV": 3.72, "bare_electron_affinity_eV": 1.13}, "film": {"formula": "CaSO4", "space_group": "Cmcm", "lattice_lengths_A": [6.945, 6.18, 6.971], "face": "(010)", "cells_in_the_ending": 1, "outer_planes_before_relaxing": "O₂, CaS at 0.9 Å, O₂ at 1.2 Å, O₂ at 1.8 Å", "on_the_relaxed_bare_face": "each element's outermost atom lies at a depth of 0.0 Å for O, 0.8 Å for S and 0.9 Å for Ca", "note": "The lattice lengths are the unstrained crystal's, and the bare levels the strained film's.", "hse06_gap_eV": 8.22, "r2scan_rvv10_gap_without_spin_orbit_coupling_eV": 6.95, "spin_orbit_coupling_included": false, "bare_ionisation_energy_eV": 8.59, "bare_electron_affinity_eV": 0.37}, "fit": "1 cell of CaSO₄(010) on 2 of CsPbF₃(100), with [001] along [011], in 46.1 Å² and 112 atoms; the film is strained by −2.2% and −2.6% in the plane and +1.7% along its normal", "values": {"valence_offset_eV": -3.48, "conduction_offset_eV": 2.15, "work_of_separation_J_per_m2": 0.5, "shortest_distance_across_A": 2.2, "interface_dipole_eV": 1.39, "alignment": "straddling (type I), with the lower conduction edge in CsPbF₃ and the higher valence edge in CsPbF₃"}, "standard_errors": {}, "definitions": {"valence_offset_eV": "The film's valence edge less the substrate's.", "conduction_offset_eV": "The film's conduction edge less the substrate's.", "work_of_separation_J_per_m2": "The energy to part the interface into two relaxed slabs, with the film still strained.", "shortest_distance_across_A": "The shortest distance between an atom of the substrate and one of the film.", "interface_dipole_eV": "How far joining raises the film's levels against the substrate's, from where a common vacuum level puts them."}, "search": ["the learned potential PET-MAD, with D3's dispersion, relaxed 32 placings of 2 pairs of endings, and has a work of separation of 0.56 J/m² for this one", "CsPbF₃ ends, before relaxing and in one cell of its face, in CsF, PbF₂ at 2.4 Å", "CaSO₄ ends, before relaxing and in one cell of its face, in O₂, CaS at 0.9 Å, O₂ at 1.2 Å, O₂ at 1.8 Å"], "other_endings": ["in the same DFT with CsPbF₃ ending in PbF₂, CsF at 2.4 Å, which ranks 0.24 J/m² behind: valence offset −2.96 eV, conduction offset +2.66 eV, dipole +0.88 eV and work of separation 0.27 J/m², with a bare ionisation energy of 4.75 eV for CsPbF₃ and Ca–F nearest across (its joined cell's furthest atom, of F, moved 0.86 Å; less sure, for a field in a slab)"], "bonding": "shortest distance across 2.20 Å (Ca–F, the film's atom first); contacts within 1.17 times their covalent radii and 0.7 Å of both atoms' shortest: Ca–F 2.2 per nm² at 2.20 Å, O–Cs 10.8 per nm² at 2.90–3.29 Å, S–Cs 4.3 per nm² at 3.50–3.76 Å", "structure": {"cell_A": [[4.801, 4.801, 0.0], [-4.801, 4.801, 0.0], [0.0, 0.0, 50.4]], "symbols": "Pb F F Cs F Pb F F Cs F Pb F F Cs F Pb F F Cs F Pb F F Cs F Pb F F Cs F Pb F F Cs F Pb F F Cs F O O Ca S O O O O S Ca O O O O Ca S O O O O S Ca O O O O Ca S O O O O S Ca O O O O Ca S O O O O S Ca O O O O Ca S O O O O S Ca O O O O Ca S O O O O S Ca O O", "substrate_atoms": 40, "positions_from_the_learned_potential_A": [[2.39, 2.4, 6.7], [-0.0, 2.4, 7.11], [-2.41, 4.8, 7.11], [4.8, 4.8, 9.05], [2.4, 2.4, 8.91], [2.4, 2.4, 11.4], [0.0, 2.4, 11.4], [-2.4, 4.8, 11.4], [0.0, 0.0, 13.8], [2.4, 2.4, 13.8], [2.4, 2.4, 16.2], [0.0, 2.4, 16.2], [-2.4, 4.8, 16.2], [0.0, 0.0, 18.6], [2.4, 2.4, 18.6], [2.41, 2.41, 20.99], [0.18, 2.47, 20.6], [-2.62, 4.82, 20.78], [-0.06, 9.5, 23.18], [1.75, 2.59, 23.51], [2.39, 7.2, 6.7], [-0.0, 7.2, 7.11], [2.39, 4.8, 7.11], [-0.01, 4.8, 9.05], [2.4, 7.2, 8.91], [-2.4, 2.4, 11.4], [-0.0, 7.2, 11.4], [2.4, 4.8, 11.4], [0.0, 4.8, 13.8], [-2.4, 2.4, 13.8], [-2.4, 2.4, 16.2], [-0.0, 7.2, 16.2], [2.4, 4.8, 16.2], [0.0, 4.8, 18.6], [-2.4, 2.4, 18.6], [-2.4, 2.41, 21.0], [0.14, 7.17, 20.52], [2.36, 4.8, 20.7], [-0.03, 4.85, 22.69], [1.57, 7.11, 23.19], [0.39, 7.63, 43.69], [2.11, 5.9, 43.7], [3.65, 4.37, 42.77], [1.25, 6.76, 42.89], [0.43, 1.1, 42.48], [2.06, 2.83, 42.48], [-2.7, 2.8, 41.98], [0.4, 5.92, 41.98], [1.25, 1.96, 41.62], [-1.15, 4.36, 41.4], [-2.7, 5.95, 40.72], [0.39, 2.78, 40.72], [2.81, 5.19, 40.54], [-0.31, 8.33, 40.54], [1.25, 6.76, 39.74], [3.65, 4.36, 39.66], [-2.02, 3.57, 39.29], [-0.28, 5.16, 39.29], [-0.33, 0.4, 38.77], [2.83, 3.52, 38.77], [-1.15, 4.36, 38.39], [1.25, 1.96, 38.41], [-0.37, 3.48, 37.52], [-1.94, 5.25, 37.52], [0.46, 7.64, 37.39], [2.04, 5.88, 37.39], [3.65, 4.36, 36.53], [1.25, 6.76, 36.51], [0.37, 1.18, 36.14], [2.12, 2.74, 36.14], [-2.68, 2.74, 35.62], [0.37, 5.98, 35.62], [1.25, 1.96, 35.26], [-1.15, 4.36, 35.24], [-2.77, 5.88, 34.38], [0.46, 2.85, 34.38], [2.86, 5.24, 34.24], [-0.36, 8.28, 34.25], [1.25, 6.76, 33.39], [3.65, 4.36, 33.37], [-2.03, 3.58, 33.0], [-0.28, 5.15, 33.0], [-0.28, 0.34, 32.48], [2.78, 3.58, 32.48], [-1.15, 4.36, 32.11], [1.25, 1.96, 32.09], [-0.37, 3.48, 31.24], [-1.94, 5.25, 31.24], [0.46, 7.64, 31.1], [2.04, 5.88, 31.1], [3.71, 4.4, 30.3], [1.22, 6.73, 30.23], [0.48, 1.18, 29.85], [2.05, 2.94, 29.87], [2.08, 7.47, 29.28], [0.33, 5.94, 29.36], [1.25, 2.09, 28.96], [-1.28, 4.38, 28.95], [-2.66, 6.12, 28.07], [0.36, 2.89, 28.12], [2.44, 4.87, 26.89], [-0.41, 8.77, 28.03], [0.94, 6.79, 27.17], [3.83, 4.41, 26.73], [-2.24, 3.48, 26.74], [-0.52, 5.13, 26.72], [-0.13, 0.64, 26.11], [-0.97, 7.99, 25.86], [-1.35, 4.25, 25.84], [1.55, 2.28, 25.76], [-0.45, 3.36, 25.1], [-2.13, 5.1, 24.93]], "relaxed_positions_A": [[2.39, 2.4, 6.7], [-0.0, 2.4, 7.11], [-2.41, 4.8, 7.11], [4.8, 4.8, 9.05], [2.4, 2.4, 8.91], [2.4, 2.4, 11.4], [0.0, 2.4, 11.4], [-2.4, 4.8, 11.4], [0.0, 0.0, 13.8], [2.4, 2.4, 13.8], [2.4, 2.4, 16.2], [0.0, 2.4, 16.2], [-2.4, 4.8, 16.2], [0.0, 0.0, 18.6], [2.4, 2.4, 18.6], [2.42, 2.41, 20.93], [0.19, 2.46, 20.62], [-2.62, 4.82, 20.78], [-0.02, 9.51, 23.07], [1.75, 2.61, 23.54], [2.39, 7.2, 6.7], [-0.0, 7.2, 7.11], [2.39, 4.8, 7.11], [-0.01, 4.8, 9.05], [2.4, 7.2, 8.91], [-2.4, 2.4, 11.4], [0.0, 7.2, 11.4], [2.4, 4.8, 11.4], [0.0, 4.8, 13.8], [-2.4, 2.4, 13.8], [-2.4, 2.4, 16.2], [0.0, 7.2, 16.2], [2.4, 4.8, 16.2], [0.0, 4.8, 18.6], [-2.4, 2.4, 18.6], [-2.39, 2.41, 20.97], [0.16, 7.19, 20.53], [2.33, 4.79, 20.7], [-0.02, 4.86, 22.65], [1.56, 7.12, 23.21], [0.38, 7.6, 43.66], [2.1, 5.87, 43.66], [3.64, 4.34, 42.74], [1.24, 6.74, 42.85], [0.43, 1.08, 42.44], [2.06, 2.8, 42.44], [-2.71, 2.77, 41.94], [0.4, 5.89, 41.94], [1.24, 1.94, 41.59], [-1.16, 4.34, 41.36], [-2.7, 5.93, 40.68], [0.38, 2.75, 40.68], [2.8, 5.17, 40.51], [-0.31, 8.31, 40.51], [1.24, 6.74, 39.7], [3.64, 4.33, 39.63], [-2.03, 3.55, 39.25], [-0.29, 5.13, 39.25], [-0.34, 0.37, 38.74], [2.82, 3.5, 38.74], [-1.16, 4.34, 38.35], [1.24, 1.94, 38.37], [-0.37, 3.45, 37.49], [-1.95, 5.22, 37.49], [0.45, 7.62, 37.35], [2.03, 5.85, 37.35], [3.64, 4.34, 36.49], [1.24, 6.74, 36.48], [0.37, 1.16, 36.11], [2.12, 2.72, 36.11], [-2.69, 2.72, 35.59], [0.37, 5.95, 35.59], [1.24, 1.94, 35.22], [-1.16, 4.34, 35.2], [-2.77, 5.85, 34.34], [0.45, 2.82, 34.34], [2.85, 5.22, 34.21], [-0.37, 8.25, 34.21], [1.24, 6.74, 33.35], [3.64, 4.34, 33.33], [-2.03, 3.56, 32.97], [-0.28, 5.12, 32.96], [-0.29, 0.31, 32.44], [2.77, 3.55, 32.44], [-1.16, 4.34, 32.08], [1.24, 1.94, 32.06], [-0.37, 3.45, 31.2], [-1.95, 5.22, 31.2], [0.45, 7.62, 31.07], [2.03, 5.85, 31.07], [3.71, 4.38, 30.24], [1.22, 6.71, 30.19], [0.49, 1.15, 29.85], [2.04, 2.92, 29.87], [2.08, 7.45, 29.24], [0.32, 5.92, 29.32], [1.24, 2.07, 28.95], [-1.3, 4.37, 28.89], [-2.67, 6.12, 28.05], [0.34, 2.87, 28.13], [2.42, 4.8, 26.84], [-0.41, 8.75, 28.01], [0.95, 6.76, 27.08], [3.84, 4.38, 26.69], [-2.24, 3.48, 26.73], [-0.52, 5.11, 26.71], [-0.15, 0.63, 26.1], [-0.93, 7.95, 25.83], [-1.35, 4.25, 25.82], [1.56, 2.28, 25.7], [-0.47, 3.35, 25.08], [-2.14, 5.09, 24.92]], "largest_force_eV_per_A": 0.069}, "notes_on_the_results": {"warnings": ["Alone, the slab of CsPbF₃ carries a field, by which its bare levels were moved 0.14 eV.", "In the slab of CaSO₄, the elements' potentials have shifted from the bulk's by amounts that differ by 0.27 eV, and their mean places its edges.", "The joined cell has rearranged, moving an atom of O in CaSO₄ by 1.2 Å, and another search could end elsewhere.", "The comparison with measurements had no search of the whole zone, and took every spin–orbit shift from r²SCAN, so it doesn't test how the edges of CsPbF₃ are found here."]}, "run_times": ["structure search with the learned potential PET-MAD and D3 (112 atoms): 429 s on 16 vCPUs (AMD EPYC).", "r²SCAN+rVV10 potentials and edges of a bulk crystal in our DFT code, 2 runs (5 to 12 atoms): 5 s each on 16 vCPUs (AMD EPYC).", "HSE06 band edges of a bulk crystal in our DFT code, 2 runs (5 to 12 atoms): 5 to 8 s each on 16 vCPUs (AMD EPYC).", "r²SCAN+rVV10 relaxation of a slab in our DFT code, 5 runs (40 to 112 atoms): 38 to 1,013 s each on 16 vCPUs (AMD EPYC, Intel Xeon).", "r²SCAN+rVV10 single point of a slab in our DFT code, 5 runs (40 to 112 atoms): 34 to 136 s each on 16 vCPUs (AMD EPYC, Intel Xeon).", "HSE06 band edges of CsPbF₃, at listed points and over the zone, in our DFT code (5 atoms): 9 s on 16 vCPUs (AMD EPYC).", "HSE06 band edges of CsPbF₃ over the zone, without and with spin–orbit coupling, each started from r²SCAN, in our DFT code (5 atoms): 24 s on 16 vCPUs (Intel Xeon).", "HSE06 band edges of CaSO₄, at listed points and over the zone, in our DFT code (12 atoms): 12 s on 16 vCPUs (AMD EPYC)."]}